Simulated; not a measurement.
{"property": "how strain changes a point defect's energies", "host": "4H-SiC", "formula": "SiC", "defect": "Se on a site of C", "symbol": "Se_C", "method": "Plane-wave PAW DFT, in a supercell of 400 sites with one k-point at Γ, Gaussian smearing of 0.01 eV and no symmetry, at 0 K and without vibrations, dispersion or spin–orbit coupling. Each charge starts from its own lowest site, structure and spin, which a search of many sites, rebonded shapes and random moves had found in r²SCAN and HSE06, without strain. HSE06 relaxed the atoms to 0.005 eV/Å without strain, and to 0.01 at each strain of the series. DD-r²SCAN and r²SCAN each moved the atoms again, without strain. Each method has its own lattice and elastic constants, and its cutoff's middle is 390 eV in HSE06, 450 eV in DD-r²SCAN and 450 eV in r²SCAN. DD-r²SCAN is a dielectric-dependent global hybrid on r²SCAN, whose 15.1% of exact exchange is the inverse of r²SCAN's optical permittivity. G₀W₀ gives only the slope of the host's gap, on r²SCAN's orbitals and lattice and among 6×6×2 k-points. Each relaxed cell was searched for lower electronic states, with an open shell's net spin held. A strained one starts from the unstrained structure and magnetic order, so another form may come lower under strain. Dipoles come from the stress less the perfect supercell's, averaged over the defect's own symmetry. Charged formation energies have Kumagai and Oba's correction, with r²SCAN's static permittivity and its slope in the strain. Their dipoles take the band edge's own slope, in place of the program's estimated offset.", "known_error": "Against measurements, and as a share of their mean size, HSE06 missed the volumes of 12 dopants in Si, Ge, GaAs and diamond by 20% on average, the pressure shifts of 16 levels in Si, Ge, GaAs and InP by 19%, and the traceless dipoles of 6 defects in Si and diamond by 26%, with every clear sign right. Most of those levels' shifts are largely the band's own. No other host was checked, and so no oxide or nitride.", "definitions": "Strain and stress are positive in tension. The conventional cell's a lies along x and its b in the plane of x and y, and tensors are listed as xx, yy, zz, yz, xz and xy. The elastic dipole is minus the formation energy's slope in the strain, with the atoms' chemical potentials fixed. The relaxation volume is that energy's slope in the pressure, where 1 Å³ is 6.24 meV/GPa. It's the crystal's change of volume at a fixed number of sites. An atom's listed neighbours are only its nearest, and may leave out bonds that are over about a tenth longer. A charged defect's values depend on where its electrons go, and have the Fermi level tied to the valence band's top unless they name the conduction band. Where a strain splits either edge, dipoles and slopes take its mean, while the series takes the highest valence state and the lowest conduction one. Under biaxial strain the crystal is a film on the named plane with a free face, and under uniaxial stress a bar along the named direction with free sides, both by linear elasticity. Slopes are for the printed orientation under each equivalent plane or direction. The series takes at each sign the one that lowers the energy most, as if the defect could turn. Each charge is oriented and turned by itself, so the difference of two charges' printed slopes needn't be a level's. The values hold only for the printed form and its copies under the host's symmetry. Any form on an unlike site or along an unlike bond (basal instead of along c, or the reverse) wasn't strained, though it can lie close in energy and have slopes of the other sign.", "notes": [], "host_crystal": {"space_group": "P6_3mc", "a_b_c_Å": {"HSE06": [3.073, 3.073, 10.056], "DD-r²SCAN": [3.069, 3.069, 10.048], "r²SCAN": [3.078, 3.078, 10.077]}, "volume_per_atom_Å3": {"HSE06": 10.28, "DD-r²SCAN": 10.25, "r²SCAN": 10.33}, "bulk_modulus_GPa": {"HSE06": 233, "DD-r²SCAN": 235, "r²SCAN": 227}, "elastic_constants_in_HSE06_GPa": {"C11": 528, "C12": 115, "C13": 58, "C33": 577, "C44": 171, "C66": 207}, "band_gap_eV": {"HSE06": 3.15, "DD-r²SCAN": 3.51, "r²SCAN": 2.61}, "gap_under_pressure_meV_per_GPa": {"HSE06": 2.4, "DD-r²SCAN": 3.0, "r²SCAN": 2.2, "G₀W₀": 4.4}, "dipole_to_add_per_unit_charge_for_the_conduction_band_in_HSE06_eV": [-2.6, -2.6, 6.7, 0.0, 0.0, 0.0]}, "states": [{"charge": 2, "net_spin_μB": 0, "structure_in_HSE06": {"point_group_within_0.1_Å": "3m", "in_words": "One Se has 4 Si at 2.25 to 2.27 Å, and lies on a site of C, which in the perfect crystal has 4 neighbours at a mean 1.88 Å. The host's other largest moves are Si by 0.44 Å, Si by 0.34 Å, Si by 0.34 Å and Si by 0.34 Å.", "nearest_atoms_Å": ["Se 0.00 0.00 0.00", "Si 1.82 -1.05 0.80", "Si -1.82 -1.05 0.80", "Si 0.00 2.10 0.80", "Si 0.00 0.00 -2.27"]}, "Bader_charges_and_volumes_in_HSE06": "Se -1.51 e and 21.5 Å³; the perfect host's C -2.87 e and 16.3 Å³; the perfect host's Si +2.87 e and 4.3 Å³", "elastic_dipole_eV": {"HSE06": [22.0, 22.0, 12.7, 0.0, 0.0, 0.0], "DD-r²SCAN": [22.3, 22.3, 12.8, 0.0, 0.0, 0.0], "r²SCAN": [22.3, 22.3, 12.8, 0.0, 0.0, 0.0]}, "relaxation_volume_Å3": {"HSE06": 13.0, "DD-r²SCAN": 13.0, "r²SCAN": 13.5}, "relaxation_volume_with_the_Fermi_level_at_the_conduction_band_Å3": {"HSE06": 13.8, "DD-r²SCAN": 14.0, "r²SCAN": 14.2}, "slopes_of_the_formation_energy": {"meV_per_%_of_biaxial_strain": {"(0 0 1)": {"HSE06": -415, "DD-r²SCAN": -423, "r²SCAN": -423}}, "meV_per_%_of_strain_under_uniaxial_stress": {"[1 0 0], [1 1 0], [0 1 0]": {"HSE06": -164, "DD-r²SCAN": -169, "r²SCAN": -169}}}}, {"charge": 1, "net_spin_μB": 1, "structure_in_HSE06": {"point_group_within_0.04_Å": "m", "in_words": "One Se has 4 Si at 2.24 to 2.35 Å, and lies on a site of C, which in the perfect crystal has 4 neighbours at a mean 1.88 Å. The host's other largest moves are Si by 0.55 Å, Si by 0.33 Å, Si by 0.33 Å and Si by 0.33 Å. The largest moments, in μB, are 0.20 on Si.", "nearest_atoms_Å": ["Se 0.00 0.00 0.00", "Si -1.87 -1.00 0.71", "Si -0.07 2.12 0.71", "Si -0.06 0.04 -2.25", "Si 1.92 -1.11 0.79"]}, "Bader_charges_and_volumes_in_HSE06": "Se -1.49 e and 21.6 Å³", "elastic_dipole_eV": {"HSE06": [22.2, 21.5, 16.4, 0.0, 0.0, -0.6], "DD-r²SCAN": [22.4, 21.8, 16.9, 0.0, 0.0, -0.6], "r²SCAN": [22.3, 21.6, 16.3, 0.0, -0.1, -0.6]}, "relaxation_volume_Å3": {"HSE06": 13.8, "DD-r²SCAN": 13.9, "r²SCAN": 14.2}, "relaxation_volume_with_the_Fermi_level_at_the_conduction_band_Å3": {"HSE06": 14.2, "DD-r²SCAN": 14.3, "r²SCAN": 14.5}, "slopes_of_the_formation_energy": {"meV_per_%_of_biaxial_strain": {"(0 0 1)": {"HSE06": -405, "DD-r²SCAN": -411, "r²SCAN": -410}}, "meV_per_%_of_strain_under_uniaxial_stress": {"[1 0 0], [0 1 0]": {"HSE06": -165, "DD-r²SCAN": -168, "r²SCAN": -168}, "[1 1 0]": {"HSE06": -151, "DD-r²SCAN": -156, "r²SCAN": -156}}}}, {"charge": 0, "net_spin_μB": 0, "structure_in_HSE06": {"point_group_within_0.1_Å": "m", "in_words": "One Se has 3 Si at 2.23 to 2.24 Å and 1 Si at 2.47 Å, and lies on a site of C, which in the perfect crystal has 4 neighbours at a mean 1.88 Å. The host's other largest moves are Si by 0.71 Å, Si by 0.31 Å and Si by 0.31 Å.", "nearest_atoms_Å": ["Se 0.00 0.00 0.00", "Si -1.89 -0.97 0.68", "Si -0.10 2.12 0.68", "Si -0.10 0.06 -2.24", "Si 2.02 -1.17 0.82"]}, "Bader_charges_and_volumes_in_HSE06": "Se -1.46 e and 21.7 Å³", "elastic_dipole_eV": {"HSE06": [23.4, 21.2, 19.2, -0.3, 0.5, -1.9], "DD-r²SCAN": [23.7, 21.5, 19.8, -0.3, 0.6, -1.9], "r²SCAN": [23.3, 21.1, 19.0, -0.2, 0.4, -1.9]}, "relaxation_volume_Å3": {"HSE06": 14.6, "DD-r²SCAN": 14.8, "r²SCAN": 14.9}, "slopes_of_the_formation_energy": {"meV_per_%_of_biaxial_strain": {"(0 0 1)": {"HSE06": -408, "DD-r²SCAN": -416, "r²SCAN": -410}}, "meV_per_%_of_strain_under_uniaxial_stress": {"[1 0 0], [0 1 0]": {"HSE06": -175, "DD-r²SCAN": -179, "r²SCAN": -177}, "[1 1 0]": {"HSE06": -134, "DD-r²SCAN": -139, "r²SCAN": -138}}}}], "levels": [{"transition": "(+2/+1)", "notes": ["These charges' lowest forms are different centres, on unlike sites. So this level and its shifts hold only if the defect can move from one to the other."], "above_the_valence_band_eV": {"HSE06": 2.47, "DD-r²SCAN": 2.56, "r²SCAN": 1.94}, "growth_of_its_distance_from_the_valence_band_meV_per_GPa": {"HSE06": 5, "DD-r²SCAN": 5, "r²SCAN": 4}, "growth_of_its_distance_from_the_conduction_band_meV_per_GPa": {"HSE06": -3, "DD-r²SCAN": -2, "r²SCAN": -2}}, {"transition": "(+1/0)", "above_the_valence_band_eV": {"HSE06": 2.7, "DD-r²SCAN": 2.9, "r²SCAN": 2.27}, "growth_of_its_distance_from_the_valence_band_meV_per_GPa": {"HSE06": 5, "DD-r²SCAN": 6, "r²SCAN": 5}, "growth_of_its_distance_from_the_conduction_band_meV_per_GPa": {"HSE06": -3, "DD-r²SCAN": -3, "r²SCAN": -2}}], "agreement_of_the_methods": "Each of the defect's volumes and slopes has 3 methods. Of the 15 that aren't close to zero, they agree on every sign, and their range is a median 3% of the largest size. They agree on the order of the charges' volumes.", "series_in_HSE06": {"hydrostatic_pressure": {"volume_change_%": [-1.5, 0.0, 1.5], "pressure_GPa": [3.6, 0.0, -3.38], "band_gap_eV": [3.154, 3.146, 3.137], "charge_+2": {"change_in_formation_energy_meV": [286, 0, -279], "the_same_at_the_conduction_band_meV": [302, 0, -297], "mean_distance_from_Se_to_its_4_nearest_Si_Å": [2.242, 2.252, 2.262]}, "charge_+1": {"change_in_formation_energy_meV": [304, 0, -297], "the_same_at_the_conduction_band_meV": [312, 0, -306], "mean_distance_from_Se_to_its_4_nearest_Si_Å": [2.259, 2.27, 2.281]}, "charge_0": {"change_in_formation_energy_meV": [322, 0, -316], "mean_distance_from_Se_to_its_4_nearest_Si_Å": [2.283, 2.294, 2.306]}, "(+2/+1)_between_different_centres_above_the_valence_band_eV": [2.483, 2.465, 2.448], "(+1/0)_above_the_valence_band_eV": [2.721, 2.703, 2.684]}, "biaxial_strain_on_(0 0 1)": {"strain_%": [-2.0, -1.0, 0.0, 1.0, 2.0], "stress_GPa": [-13.71, -6.58, 0.0, 6.06, 11.62], "volume_change_per_unit_strain": 1.8, "band_gap_eV": [2.986, 3.073, 3.146, 3.145, 3.042], "rise_of_the_valence_top_beyond_its_mean_slope_meV": [14, 3, 0, 62, 158], "charge_+2": {"change_in_formation_energy_meV": [880, 428, 0, -285, -492], "the_same_at_the_conduction_band_meV": [560, 282, 0, -287, -700], "mean_distance_from_Se_to_its_4_nearest_Si_Å": [2.227, 2.239, 2.252, 2.265, 2.277]}, "charge_+1": {"change_in_formation_energy_meV": [826, 409, 0, -342, -648], "the_same_at_the_conduction_band_meV": [666, 336, 0, -343, -752], "mean_distance_from_Se_to_its_4_nearest_Si_Å": [2.244, 2.257, 2.27, 2.283, 2.297]}, "charge_0": {"change_in_formation_energy_meV": [802, 405, 0, -411, -826], "mean_distance_from_Se_to_its_4_nearest_Si_Å": [2.264, 2.279, 2.294, 2.309, 2.325]}, "(+2/+1)_between_different_centres_above_the_valence_band_eV": [2.411, 2.447, 2.465, 2.409, 2.31], "(+1/0)_above_the_valence_band_eV": [2.679, 2.699, 2.703, 2.634, 2.524]}, "uniaxial_stress_along_[1 0 0]_unless_another_is_named": {"strain_%": [-1.0, 0.0, 1.0], "stress_GPa": [-5.12, 0.0, 4.87], "volume_change_per_unit_strain": 0.71, "band_gap_eV": [3.04, 3.146, 3.068], "rise_of_the_valence_top_beyond_its_mean_slope_meV": [55, 0, 50], "charge_+2": {"change_in_formation_energy_meV": [274, 0, -65], "the_same_at_the_conduction_band_meV": [62, 0, -221], "mean_distance_from_Se_to_its_4_nearest_Si_Å": [2.247, 2.252, 2.257]}, "charge_+1": {"direction": ["[1 1 0]", null, "[1 0 0]"], "change_in_formation_energy_meV": [204, 0, -120], "the_same_at_the_conduction_band_meV": [98, 0, -197], "mean_distance_from_Se_to_its_4_nearest_Si_Å": [2.265, 2.27, 2.276]}, "charge_0": {"direction": ["[1 1 0]", null, "[1 0 0]"], "change_in_formation_energy_meV": [130, 0, -182], "mean_distance_from_Se_to_its_4_nearest_Si_Å": [2.29, 2.294, 2.301]}, "(+2/+1)_between_different_centres_above_the_valence_band_eV": [2.396, 2.465, 2.411], "(+1/0)_above_the_valence_band_eV": [2.63, 2.703, 2.64]}}, "run_times": ["HSE06 relaxation and search for lower states of the perfect supercell, in the DFT code (400 atoms): 36 s on one H200.", "HSE06 relaxation and search for lower states, in the DFT code, 3 runs (400 atoms): 1,962 to 2,381 s each on 16 vCPUs (AMD EPYC 9755, Intel Xeon).", "HSE06 relaxations and searches for lower states under strain of the perfect supercell, in the DFT code, 3 runs (400 atoms): 63 to 113 s each on one H200.", "HSE06 relaxations and searches for lower states under strain, in the DFT code, 3 runs (400 atoms): 9,562 to 24,397 s each on 16 vCPUs (Intel Xeon).", "HSE06 relaxations and searches for lower states under strain of the perfect supercell, in the DFT code (400 atoms): 61 s on one H100.", "DD-r²SCAN relaxation and search for lower states of the perfect supercell, in the DFT code (400 atoms): 45 s on one H100.", "DD-r²SCAN relaxation and search for lower states, in the DFT code, 3 runs (400 atoms): 53 to 58 s each on one H100.", "r²SCAN relaxation and search for lower states of the perfect supercell, in the DFT code (400 atoms): 122 s on 16 vCPUs (AMD EPYC).", "r²SCAN relaxation and search for lower states, in the DFT code, 3 runs (400 atoms): 261 to 430 s each on 16 vCPUs (Intel Xeon)."]}